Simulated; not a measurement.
{"material": "P6₃/mmc Ti₂AlN(0001) on I4/mmm Ca₂ZnN₂(001)", "family": "metals on semiconductors and insulators", "design": {"substrate": "Ca2ZnN2", "film": "Ti2AlN", "fit": 1}, "method": "One abrupt interface between two stoichiometric slabs in vacuum, at 0 K, with the film strained to the substrate. Each crystal was relaxed beforehand in r²SCAN+rVV10 in VASP. The learned potential PET-MAD ranked its faces and endings, and with D3 chose the arrangement, and but for a ferromagnet set the film's thinning and inner displacements and each slab's far face, which DFT holds as they are. r²SCAN+rVV10 in our DFT code (PAW, 480 eV, dipole correction) relaxed up to 6 Å on each side of the interface, and the same atoms of each slab alone, for up to three pairs of endings. The values are those of the pair with the highest work of separation less what its two cuts cost in the potential. Band edges are those of the unstrained bulk crystals in HSE06, plus any spin–orbit shift from r²SCAN in VASP, lined up by the atoms' potentials in each slab's middle, and followed to the interface along any field there.", "check_against_measurements": {"summary": "The barriers were compared with published measurements on 249 pairs, whatever face was measured and with a pair's two barriers related by its measured gap, and were 0.45 eV off for electrons and 0.53 for holes (root mean square), with the largest misses on wide gaps. Their differences between two substrates under one metal beat predicting none, though for electrons only narrowly without the gaps of over 5 eV, but those between two metals on one substrate didn't: they were 0.44 eV off against 0.38, though 70% of those measured at 0.2 eV or more had the right sign. The works were compared with those of 62 pairs, mostly from liquid drops on ceramics or glass and then raised by 28% (the median by which the solid metals' calculated surface energies exceed their liquids' measured surface tensions), and were 0.76 J/m² too high on average, most of all on nitrides, SiC and diamond, and their differences were worse than predicting none (1.04 against 0.54 J/m²). The dipole is unchecked. Where two metals' barriers were calculated to differ by 0.65 eV or more, the measured difference was typically a third of that, so a ranking of metals is the calculation's, and may not hold in real contacts. The 25 electron barriers that were calculated at 0.6 eV or less, with 1.5 eV or more for holes, were 0.5 eV too low on average. About a fifth of the library was added after this comparison: most of its magnets, ordered alloys and semimetals, every crystal of over 24 atoms, and those with Pr, Nd or a noble gas. Eleven electron barriers with those metals, seven of them Cr's, were then 0.77 eV off, or 0.43 without Cr on BN, which was 2.2 eV too low. Three more were stopped unfinished.", "properties": {"electron barrier": {"bar": "missed, with an error in a change of substrate of 0.63 eV, against a bar of 0.40 and 1.31 for predicting no change", "least_change_taken_as_resolved": "0.65 eV"}, "hole barrier": {"bar": "missed, with an error in a change of substrate of 0.80 eV, against a bar of 0.40 and 1.71 for predicting no change", "least_change_taken_as_resolved": "0.8 eV"}}, "failed": {"a barrier's change between two metals on one substrate": "an error of 0.44 eV, against a bar of 0.40 and 0.38 for predicting no change", "work of separation": "an error in a change of 1.04 J/m², against a bar of 0.45 and 0.54 for predicting no change"}}, "warnings": ["Nothing tests whether the two crystals would react, or whether this interface could be grown. Other faces, endings or oxygen contents can give very different values."], "caution": "Some of these results are doubtful; see the notes after them.", "substrate": {"formula": "Ca2ZnN2", "space_group": "I4/mmm", "lattice_lengths_A": [3.563, 3.563, 12.53], "face": "(001)", "cells_in_the_ending": 1, "outer_planes_before_relaxing": "CaN, Zn at 2.0 Å", "hse06_gap_eV": 1.6, "spin_orbit_coupling_included": true, "bare_ionisation_energy_eV": 2.53, "bare_electron_affinity_eV": 0.93}, "film": {"formula": "Ti2AlN", "space_group": "P6_3/mmc", "lattice_lengths_A": [2.975, 2.975, 13.605], "face": "(0001)", "cells_in_the_ending": 1, "outer_planes_before_relaxing": "Ti, N at 1.2 Å, Ti at 2.3 Å", "bare_work_function_eV": 4.86}, "fit": "5 cells of Ti₂AlN(0001) on 3 of Ca₂ZnN₂(001), with [1-100] along [1-10], in 38.1 Å² and 100 atoms; the film is strained by +1.6% and −2.2% in the plane and +0.2% along its normal", "values": {"electron_barrier_eV": 1.05, "hole_barrier_eV": 0.54, "work_of_separation_J_per_m2": 3.08, "shortest_distance_across_A": 2.0, "interface_dipole_eV": 2.88}, "standard_errors": {}, "definitions": {"electron_barrier_eV": "The substrate's conduction edge less the Fermi level.", "hole_barrier_eV": "The Fermi level less the substrate's valence edge.", "work_of_separation_J_per_m2": "The energy to part the interface into two relaxed slabs, with the film still strained.", "shortest_distance_across_A": "The shortest distance between an atom of the substrate and one of the film.", "interface_dipole_eV": "How far joining raises the film's levels against the substrate's, from where a common vacuum level puts them."}, "search": ["the learned potential PET-MAD, with D3's dispersion, relaxed 32 placings of 2 pairs of endings, and has a work of separation of 3.50 J/m² for this one", "Ca₂ZnN₂ ends, before relaxing and in one cell of its face, in CaN, Zn at 2.0 Å", "Ti₂AlN ends, before relaxing and in one cell of its face, in Ti, N at 1.2 Å, Ti at 2.3 Å"], "other_endings": [], "bonding": "shortest distance across 2.00 Å (Ti–N, the film's atom first); contacts within 1.17 times their covalent radii and 0.7 Å of both atoms' shortest: Ti–N 18.4 per nm² at 2.00–2.15 Å", "structure": {"cell_A": [[3.563, 3.563, 0.0], [-7.127, 3.563, 0.0], [0.0, 0.0, 50.4]], "symbols": "Ca N Zn N Ca Ca N Zn N Ca Ca N Zn N Ca Ca N Zn N Ca Ca N Zn N Ca Ca N Zn N Ca Ca N Zn N Ca Ca N Zn N Ca Ca N Zn N Ca Ca N Zn N Ca Ca N Zn N Ca Ca N Zn N Ca Al Ti N Ti Al Ti N Ti Al Ti N Ti Al Ti N Ti Al Ti N Ti Al Ti N Ti Al Ti N Ti Al Ti N Ti Al Ti N Ti Al Ti N Ti", "substrate_atoms": 60, "positions_from_the_learned_potential_A": [[-3.56, 3.56, 6.81], [-1.78, 5.35, 7.05], [-1.78, 5.35, 8.88], [-1.78, 5.34, 10.7], [-3.56, 3.56, 10.9], [-1.78, 5.34, 13.07], [-3.56, 3.56, 13.28], [-3.56, 3.56, 15.11], [-3.56, 3.56, 16.94], [-1.78, 5.34, 17.15], [-3.56, 3.56, 19.34], [-1.78, 5.34, 19.55], [-1.78, 5.34, 21.37], [-1.78, 5.34, 23.2], [-3.56, 3.56, 23.41], [-1.77, 5.35, 25.6], [-3.56, 3.58, 25.72], [-3.53, 3.6, 27.56], [-3.33, 3.19, 31.07], [-1.5, 5.46, 29.64], [0.0, 0.0, 6.81], [1.78, 1.78, 7.05], [1.78, 1.78, 8.88], [-5.34, 5.34, 10.7], [-3.56, 7.13, 10.9], [1.78, 1.78, 13.07], [-3.56, 7.13, 13.28], [0.0, 0.0, 15.11], [0.0, 0.0, 16.94], [1.78, 1.78, 17.15], [0.0, 0.0, 19.34], [1.78, 1.78, 19.55], [-5.34, 5.34, 21.37], [-5.34, 5.34, 23.2], [0.0, 0.0, 23.41], [1.76, 1.77, 25.63], [3.55, 3.55, 26.04], [3.43, 3.45, 27.85], [3.38, 3.4, 29.85], [1.67, 1.67, 29.54], [0.0, 3.56, 6.81], [-1.78, 1.78, 7.05], [-1.78, 1.78, 8.88], [-1.78, 1.78, 10.7], [0.0, 3.56, 10.9], [-1.78, 1.78, 13.07], [-0.0, 3.56, 13.28], [0.0, 3.56, 15.11], [0.0, 3.56, 16.94], [-1.78, 1.78, 17.15], [0.0, 3.56, 19.34], [-1.78, 1.78, 19.55], [-1.78, 1.78, 21.37], [-1.78, 1.78, 23.2], [0.0, 3.56, 23.41], [-1.78, 1.8, 25.6], [0.01, 3.56, 25.73], [0.03, 3.63, 27.56], [-0.41, 3.83, 31.07], [-1.69, 2.08, 29.64], [-0.38, 3.93, 43.59], [-2.03, 4.42, 41.35], [-1.56, 2.76, 40.18], [-0.37, 3.95, 39.02], [-2.02, 4.43, 36.81], [-0.38, 3.95, 34.64], [-1.57, 2.73, 33.48], [-2.05, 4.25, 32.28], [-2.52, 6.07, 43.59], [2.95, 2.99, 41.35], [-3.69, 4.9, 40.18], [-2.5, 6.09, 39.02], [2.97, 3.01, 36.81], [-2.53, 6.09, 34.56], [-3.69, 4.91, 33.43], [3.15, 3.19, 31.8], [-3.23, 3.22, 43.59], [-4.88, 3.71, 41.35], [-0.84, 5.61, 40.18], [-3.22, 3.24, 39.02], [-4.87, 3.72, 36.81], [-3.21, 3.22, 34.64], [-0.87, 5.6, 33.47], [-4.79, 3.72, 32.32], [-1.09, 1.08, 43.59], [-2.75, 1.57, 41.35], [1.29, 3.47, 40.18], [-1.08, 1.1, 39.02], [-2.73, 1.58, 36.81], [-1.07, 1.08, 34.56], [1.31, 3.48, 33.43], [-2.92, 1.55, 32.28], [1.76, 1.8, 43.59], [0.1, 2.28, 41.35], [0.58, 0.62, 40.18], [1.77, 1.81, 39.02], [0.12, 2.29, 36.81], [1.79, 1.83, 34.56], [0.59, 0.63, 33.41], [0.12, 2.38, 32.32]], "relaxed_positions_A": [[-3.56, 3.56, 6.81], [-1.78, 5.35, 7.05], [-1.78, 5.35, 8.88], [-1.78, 5.34, 10.7], [-3.56, 3.56, 10.9], [-1.78, 5.34, 13.07], [-3.56, 3.56, 13.28], [-3.56, 3.56, 15.11], [-3.56, 3.56, 16.94], [-1.78, 5.34, 17.15], [-3.56, 3.56, 19.34], [-1.78, 5.34, 19.55], [-1.78, 5.34, 21.37], [-1.78, 5.34, 23.2], [-3.56, 3.56, 23.41], [-1.76, 5.34, 25.61], [-3.56, 3.57, 25.72], [-3.55, 3.63, 27.56], [-3.32, 3.24, 31.14], [-1.49, 5.46, 29.71], [0.0, 0.0, 6.81], [1.78, 1.78, 7.05], [1.78, 1.78, 8.88], [-5.34, 5.34, 10.7], [-3.56, 7.13, 10.9], [1.78, 1.78, 13.07], [-3.56, 7.13, 13.28], [0.0, 0.0, 15.11], [0.0, 0.0, 16.94], [1.78, 1.78, 17.15], [0.0, 0.0, 19.34], [1.78, 1.78, 19.55], [-5.34, 5.34, 21.37], [-5.34, 5.34, 23.2], [0.0, 0.0, 23.41], [1.77, 1.77, 25.64], [3.55, 3.55, 26.04], [3.45, 3.46, 27.87], [3.42, 3.43, 29.87], [1.68, 1.68, 29.59], [0.0, 3.56, 6.81], [-1.78, 1.78, 7.05], [-1.78, 1.78, 8.88], [-1.78, 1.78, 10.7], [0.0, 3.56, 10.9], [-1.78, 1.78, 13.07], [0.0, 3.56, 13.28], [0.0, 3.56, 15.11], [0.0, 3.56, 16.94], [-1.78, 1.78, 17.15], [0.0, 3.56, 19.34], [-1.78, 1.78, 19.55], [-1.78, 1.78, 21.37], [-1.78, 1.78, 23.2], [0.0, 3.56, 23.41], [-1.79, 1.8, 25.61], [0.0, 3.57, 25.73], [0.08, 3.59, 27.56], [-0.35, 3.84, 31.14], [-1.68, 2.09, 29.71], [-0.37, 3.94, 43.69], [-2.02, 4.42, 41.46], [-1.54, 2.76, 40.28], [-0.35, 3.95, 39.12], [-2.01, 4.43, 36.91], [-0.38, 3.94, 34.73], [-1.57, 2.73, 33.56], [-2.07, 4.26, 32.36], [-2.51, 6.07, 43.69], [2.97, 3.0, 41.46], [-3.68, 4.9, 40.28], [-2.49, 6.09, 39.12], [2.98, 3.01, 36.91], [-2.54, 6.09, 34.64], [-3.69, 4.89, 33.5], [3.15, 3.18, 31.85], [-3.22, 3.22, 43.69], [-4.87, 3.71, 41.46], [-0.83, 5.61, 40.28], [-3.2, 3.24, 39.12], [-4.86, 3.72, 36.91], [-3.22, 3.22, 34.73], [-0.87, 5.59, 33.55], [-4.8, 3.7, 32.4], [-1.08, 1.09, 43.69], [-2.73, 1.57, 41.46], [1.31, 3.47, 40.28], [-1.07, 1.1, 39.12], [-2.72, 1.58, 36.91], [-1.07, 1.06, 34.64], [1.3, 3.47, 33.5], [-2.9, 1.53, 32.36], [1.77, 1.8, 43.69], [0.12, 2.28, 41.46], [0.59, 0.62, 40.28], [1.78, 1.81, 39.12], [0.13, 2.3, 36.91], [1.79, 1.82, 34.63], [0.59, 0.62, 33.47], [0.11, 2.36, 32.4]], "largest_force_eV_per_A": 0.015}, "notes_on_the_results": {"known_limit": "The crystals have begun to react or mix, which the values include, where atoms have lost at least half of their shortest bonds to their own crystal and are bonded to the other: 2 N of Ca₂ZnN₂ (from Zn to Ti) and 1 Ca of Ca₂ZnN₂ (from N to Ti). Against measurements of liquid metals on crystals with a gap, this method's works of separation did worse than predicting no change. They are those of ideal, clean faces, and can be many times the measured ones, above all on diamond, SiC and nitrides. Our DFT code often warns that a k-mesh, which is shifted off Γ, lacks the crystal's symmetry. For 107 bulk crystals with that warning, the HSE06 gaps were within 0.1 eV of VASP's. Its effect on the slabs is untested.", "warnings": ["The interface has rearranged, moving an atom of N in Ca₂ZnN₂ by 1.7 Å. The work includes that, and another search could end elsewhere."]}, "run_times": ["structure search with the learned potential PET-MAD and D3 (100 atoms): 115 s on 16 vCPUs (AMD EPYC).", "r²SCAN+rVV10 potentials and edges of a bulk crystal in our DFT code (5 atoms): 7 s on 16 vCPUs (Intel Xeon).", "HSE06 band edges of a bulk crystal in our DFT code (5 atoms): 6 s on 16 vCPUs (AMD EPYC).", "r²SCAN+rVV10 relaxation of a slab in our DFT code, 3 runs (40 to 100 atoms): 54 to 213 s each on 16 vCPUs (AMD EPYC, Intel Xeon).", "r²SCAN+rVV10 single point of a slab in our DFT code, 3 runs (40 to 100 atoms): 29 to 259 s each on 16 vCPUs (AMD EPYC)."]}